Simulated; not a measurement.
{"title": "Ordered monolayers of R–COOH (R = 11-hydroxyundecyl) on bare monoclinic HfO₂(-111)", "method": "Plane-wave PAW DFT in VASP 6.6.1, at 0 K with no vibrations. rev-vdW-DF2 relaxed the structures, and r²SCAN+rVV10, optB88-vdW and BEEF-vdW are single points on those. The three vdW-DFs use VASP's recommended PAW datasets at 500 eV, and r²SCAN+rVV10 harder ones at 600 eV. The single points have real-space projectors, a dipole correction and on a metal a finer mesh of k-points than the relaxations. Smearing is Gaussian, of 0.15 eV on a metal and otherwise 0.03, and energies are extrapolated to none. At each density, rigid molecules with extended chains were packed from random starts, the learned potential PET-MAD-S with D3 relaxed and varied the best of those, and DFT relaxed the lowest few. The free molecule is the lowest of up to four conformers, with its chain extended. A second search on the potential began from the lowest arrangements of the heads and their protons that it had found with ethyl tails.", "known_errors": "This kind of calculation missed our marks against measured monolayers, each of which was compared at its measured density, or else at the one with the lowest energy per molecule. For 33 layers the change of work function was off by 0.5 to 0.6 eV (69 to 87%, by the functional), mostly too negative, which is about as poor as guessing one value. Only 8 of those were measured from a clean face, and there rev-vdW-DF2 was off by 0.4 eV (56%). The tilts of 22 were off by 23° (109%), mostly too large. The thicknesses of 13 were off by 18%, and the densities of 18 by 19%, both mostly too small. The energies are unchecked. A second, harder search of 55 random layers found a packing over 0.1 eV lower for 3 of them, by up to 0.3 eV (16%). It moved their changes of work function, which depend strongly on the packing, by about 0.14 eV (12%) on average, and by up to 1.6 eV. Finer k-points moved 16 layers' energies by at most 0.02 eV (0.3% on average). The layer is a perfect crystal with at most three molecules in its cell, on a flat face. So small a cell can space the heads unevenly, which overstates a layer's crowding. A real layer has disordered chains, domains and pinholes, and may rebuild the face, as thiolates do on Cu, Ag and Au by binding adatoms. The search started from the stated form of the head, with acidic protons free to move, so another form may be lower. No barrier to forming the layer, or to its falling apart, was calculated. The energies leave out the entropy that a gas loses on binding, and any solvent, so they don't by themselves say which density forms. ", "face": {"name": "bare monoclinic HfO₂(-111)", "made": "The slab was cut from the bulk crystal, with 3 trilayers, of which the lowest is held. Its back is bare and relaxed. It keeps the lattice constants of r²SCAN+rVV10, and was relaxed again in each layer's own cell."}, "molecule": {"formula": "C₁₂H₂₄O₃", "smiles": "OC(=O)CCCCCCCCCCCO", "R": "11-hydroxyundecyl"}, "equation": "R–COOH → RCOO* + H*", "notation": "* marks what is on the face, and a negative energy is downhill from the clean face and the gas. The H* is on one of the face's anions. A tilt is from the face's normal, and the thickness runs from the clean face's highest atom to each molecule's highest, both other than H, and is averaged over the cell's molecules. The change of work function is that of the vacuum level over the face, against that under the slab. It leaves out band bending.", "layers": [{"molecules_per_nm²": 4.58, "area_per_molecule_Å²": 21.8, "molecules_in_the_cell": 2, "k_points": "3×3", "energy_of_the_equation_per_molecule_eV": {"rev-vdW-DF2": -3.01, "r²SCAN+rVV10": -3.28, "optB88-vdW": -3.53, "BEEF-vdW": -2.26}, "energy_per_area_in_rev-vdW-DF2_eV_per_nm²": -13.8, "change_of_work_function_eV": {"rev-vdW-DF2": -0.52, "r²SCAN+rVV10": -0.5, "optB88-vdW": -0.5, "BEEF-vdW": -0.4}, "tilt_of_each_tail_degrees": [42, 42], "thickness_Å": 13.0, "gauche_bonds_within_the_cell's_tails": 0, "each_molecule's_bonds_to_the_face_Å": ["O–Hf 2.22", "O–Hf 2.14, O–Hf 2.19"], "packings_relaxed_with_the_potential": 476, "DFT's_other_packings_above_it_eV_per_molecule": [0.12]}, {"molecules_per_nm²": 2.29, "area_per_molecule_Å²": 43.7, "molecules_in_the_cell": 1, "k_points": "3×3", "energy_of_the_equation_per_molecule_eV": {"rev-vdW-DF2": -3.36, "r²SCAN+rVV10": -3.69, "optB88-vdW": -3.84, "BEEF-vdW": -2.85}, "energy_per_area_in_rev-vdW-DF2_eV_per_nm²": -7.7, "change_of_work_function_eV": {"rev-vdW-DF2": -2.05, "r²SCAN+rVV10": -2.06, "optB88-vdW": -2.05, "BEEF-vdW": -1.97}, "tilt_of_each_tail_degrees": [68], "thickness_Å": 7.5, "gauche_bonds_within_the_cell's_tails": 0, "each_molecule's_bonds_to_the_face_Å": ["O–Hf 2.17, O–Hf 2.23"], "packings_relaxed_with_the_potential": 240, "DFT's_other_packings_above_it_eV_per_molecule": [0.0, 0.04]}], "between_the_densities": {"molecules_per_nm²_with_the_lowest_energy_per_molecule": {"rev-vdW-DF2": 2.29, "r²SCAN+rVV10": 2.29, "optB88-vdW": 2.29, "BEEF-vdW": 2.29}, "one_density_is_within_0.05_eV_of_the_lowest_in_every_method": true, "energy_of_each_added_molecule_eV": {"from 2.29 to 4.58 per nm²": {"rev-vdW-DF2": -2.7, "r²SCAN+rVV10": -2.9, "optB88-vdW": -3.2, "BEEF-vdW": -1.7}}, "note": "An added molecule's energy is a small difference between two layers, which magnifies their errors several times."}, "structure_of_one_layer": {"molecules_per_nm²": 4.58, "cell_Å": [[6.265, 3.678, 0.0], [-5.605, 3.678, 0.0], [0.0, 0.0, 48.0]], "atoms_Å": ["O -3.95 3.17 1.00 held", "O 4.99 4.09 1.45 held", "O -1.22 4.18 1.55 held", "Hf -2.43 2.31 1.90 held", "O 2.56 4.31 1.95 held", "Hf 3.79 2.56 2.16 held", "Hf 0.65 3.77 2.45 held", "O 1.77 1.99 2.14 held", "Hf -5.03 3.99 2.42 held", "O 0.22 5.78 2.94 held", "O -0.57 2.21 3.15 held", "O -3.36 3.06 3.49 held", "O 3.74 2.91 4.13", "O 1.03 3.85 4.50", "O 0.23 0.27 4.74", "Hf -0.12 5.71 5.05", "O -1.39 4.10 5.20", "Hf -0.28 2.26 5.29", "Hf -3.33 3.50 5.48", "O -2.21 1.68 5.57", "Hf 2.79 3.78 5.75", "O 1.78 1.83 6.01", "O 1.64 5.60 6.27", "O 4.46 2.85 6.63", "O -0.24 2.69 7.33", "O -2.98 3.62 7.66", "O 2.42 3.66 7.86", "Hf 1.45 1.72 8.12", "O -5.42 3.81 8.27", "Hf 1.97 5.67 8.42", "Hf 4.51 3.29 8.65", "O 0.02 5.07 8.69", "Hf -1.25 3.47 8.96", "O -2.29 1.59 9.08", "O -2.44 5.36 9.43", "O 0.49 2.51 9.78", "O -1.43 3.45 11.18", "C -2.10 4.07 12.08", "O -2.90 5.03 11.85", "C -1.91 3.66 13.53", "C -1.10 2.40 13.84", "C -1.01 2.17 15.35", "C -0.22 0.93 15.78", "C -0.14 0.76 17.30", "C 0.64 -0.48 17.74", "C 0.73 -0.66 19.26", "C 1.51 -1.91 19.66", "C 1.63 -2.12 21.18", "C 2.31 -3.45 21.51", "C 2.41 -3.77 23.00", "O 2.69 -5.16 23.23", "H -1.46 4.54 14.04", "H -2.92 3.58 13.98", "H -0.08 2.50 13.42", "H -1.55 1.53 13.33", "H -2.04 2.09 15.77", "H -0.57 3.06 15.83", "H 0.81 1.00 15.37", "H -0.67 0.03 15.33", "H -1.17 0.71 17.71", "H 0.32 1.66 17.75", "H 1.66 -0.44 17.32", "H 0.17 -1.38 17.30", "H -0.29 -0.70 19.68", "H 1.21 0.24 19.71", "H 2.52 -1.88 19.22", "H 1.02 -2.80 19.22", "H 2.18 -1.28 21.63", "H 0.62 -2.11 21.63", "H 3.32 -3.49 21.05", "H 1.74 -4.27 21.04", "H 3.24 -3.21 23.48", "H 1.48 -3.47 23.52", "H 1.86 -5.64 23.02", "O -0.38 6.89 10.72", "C 0.71 6.45 11.19", "O 1.75 6.15 10.50", "C 0.82 6.25 12.68", "C 1.60 4.98 13.03", "C 1.69 4.75 14.54", "C 2.49 3.50 14.90", "C 2.58 3.27 16.41", "C 3.37 2.02 16.80", "C 3.47 1.81 18.31", "C 4.24 0.55 18.70", "C 4.34 0.34 20.21", "C 5.12 -0.94 20.57", "C 5.30 -1.13 22.07", "O 6.20 -2.22 22.38", "H 1.32 7.14 13.09", "H -0.20 6.24 13.10", "H 2.61 5.05 12.59", "H 1.13 4.11 12.54", "H 0.67 4.67 14.96", "H 2.14 5.63 15.03", "H 3.51 3.58 14.48", "H 2.04 2.62 14.41", "H 1.55 3.20 16.83", "H 3.03 4.16 16.89", "H 4.39 2.08 16.37", "H 2.90 1.13 16.34", "H 2.45 1.77 18.74", "H 3.94 2.70 18.78", "H 5.26 0.60 18.27", "H 3.76 -0.33 18.23", "H 4.83 1.21 20.68", "H 3.33 0.30 20.65", "H 6.12 -0.90 20.10", "H 4.61 -1.82 20.14", "H 5.76 -0.24 22.52", "H 4.33 -1.29 22.57", "H 5.75 -3.07 22.19", "H -2.66 5.34 10.48", "H 0.48 2.26 10.73"]}, "run_times": ["rev-vdW-DF2 relaxation of a molecule in VASP, with the learned potential PET-MAD-S choosing the steps, 3 runs (39 atoms): 444 to 536 s each on 32 vCPUs (AMD EPYC).", "single points of a molecule in VASP, in rev-vdW-DF2, optB88-vdW, BEEF-vdW (39 atoms): 585 s on 32 vCPUs (AMD EPYC).", "single points of a molecule in VASP, in r²SCAN+rVV10 (39 atoms): 527 s on 32 vCPUs (AMD EPYC).", "search over packings with the learned potential PET-MAD-S and D3, 6 runs (58 to 114 atoms): 567 to 1,801 s each on 32 vCPUs (AMD EPYC).", "rev-vdW-DF2 relaxation in VASP, with the learned potential PET-MAD-S choosing the steps, 5 runs (75 to 114 atoms): 435 to 1,769 s each on 32 vCPUs (AMD EPYC).", "rev-vdW-DF2 relaxation in VASP, with the learned potential PET-MAD-S choosing the steps, 3 runs (36 atoms): 819 to 1,447 s each on 16 vCPUs (AMD EPYC).", "single points in VASP, in rev-vdW-DF2, optB88-vdW, BEEF-vdW, 2 runs (75 to 114 atoms): 516 to 647 s each on 32 vCPUs (AMD EPYC).", "single points in VASP, in r²SCAN+rVV10, 3 runs (36 to 114 atoms): 629 to 1,194 s each on 32 vCPUs (AMD EPYC).", "single points in VASP, in rev-vdW-DF2, with spin, 2 runs (75 to 114 atoms): 540 to 827 s each on 32 vCPUs (AMD EPYC).", "single points in VASP, in rev-vdW-DF2, optB88-vdW, BEEF-vdW (36 atoms): 883 s on 16 vCPUs (Intel Xeon).", "search over packings with the learned potential PET-MAD-S and D3, 6 runs (47 to 75 atoms): 266 to 673 s each on 16 vCPUs (AMD EPYC)."]}